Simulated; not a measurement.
{"series": "Adsorption of the monoaminosilanes on β-Si₃N₄(0001) with 6.0 OH and 6.0 NH per nm²", "what_changes": "the amino group", "about": "These values are gathered from the members' own records, and the series may have further members that aren't given here. A pair of members is compared in the methods that have both. The methods disagree on it if two put it in opposite orders, each by more than any stated margin, and it's otherwise too close to tell if one is within that margin. Signs are counted likewise. A percentage is null where the mean size is within the margin. Agreement between methods doesn't show that they're right.", "quantities": [{"quantity": "adsorption energy, in eV", "methods_and_checks": ["Plane-wave PAW DFT, with one adsorbate in a periodic slab's cell. A learned potential proposed the poses, r²SCAN+rVV10 relaxed the best, and the other functionals took its lowest structure, which they relaxed again on metals and left as it was elsewhere, so another form may be lower in them. Each value is for the lowest structure found in which the adsorbate stays whole, counted from the clean slab and the free adsorbate, and is negative for binding. A member that reacted in every start, or in effect in its lowest structure, is missing. Reactions weren't searched for and no barrier was calculated, so a member with no remark on a lower product may be only metastable too. Members can also differ in their cell, as each one's coverage shows, and unlike surfaces in their slab's thickness and in how fully they're ended."], "members": [{"member": "SiH3(NMe2)", "note": "0.7 per nm²; hydrogen-bonded; counted from a metastable form of the clean slab; its class is unchecked against measurements", "r²SCAN+rVV10": -0.68, "rev-vdW-DF2": -0.68, "RPBE-D3": -0.65, "HSE06-D3": -0.74, "ωB97M-V": -0.67}, {"member": "SiH3(NiPr2)", "note": "0.7 per nm²; hydrogen-bonded; counted from a metastable form of the clean slab; its class is unchecked against measurements", "r²SCAN+rVV10": -0.77, "rev-vdW-DF2": -0.69, "RPBE-D3": -0.69, "HSE06-D3": -0.81, "ωB97M-V": -0.81}, {"member": "SiH3(NSi2H6)", "note": "0.7 per nm²; no bond to the surface; counted from a metastable form of the clean slab; its class is unchecked against measurements", "r²SCAN+rVV10": -0.56, "rev-vdW-DF2": -0.48, "RPBE-D3": -0.53, "HSE06-D3": -0.69, "ωB97M-V": -0.66}], "agreement": {"margin": 0.05, "all methods": {"on_each_member's_sign": {"agree": 3, "disagree": 0}, "on_each_pair's_order": {"agree": 1, "disagree": 0, "too_close_to_tell": 2}}, "rev-vdW-DF2 against r²SCAN+rVV10": {"on_each_member's_sign": {"agree": 3, "disagree": 0}, "on_each_pair's_order": {"agree": 2, "disagree": 0, "too_close_to_tell": 1}, "mean_difference": 0.0533, "mean_absolute_difference_as_percent_of_the_mean_size": 8.0, "mean_absolute_difference_in_changes_between_members_as_percent_of_their_mean_size": 38.1}, "RPBE-D3 against r²SCAN+rVV10": {"on_each_member's_sign": {"agree": 3, "disagree": 0}, "on_each_pair's_order": {"agree": 2, "disagree": 0, "too_close_to_tell": 1}, "mean_difference": 0.0467, "mean_absolute_difference_as_percent_of_the_mean_size": 7.0, "mean_absolute_difference_in_changes_between_members_as_percent_of_their_mean_size": 23.8}, "HSE06-D3 against r²SCAN+rVV10": {"on_each_member's_sign": {"agree": 3, "disagree": 0}, "on_each_pair's_order": {"agree": 2, "disagree": 0, "too_close_to_tell": 1}, "mean_difference": -0.0767, "mean_absolute_difference_as_percent_of_the_mean_size": 11.4, "mean_absolute_difference_in_changes_between_members_as_percent_of_their_mean_size": 42.9}, "ωB97M-V against r²SCAN+rVV10": {"on_each_member's_sign": {"agree": 3, "disagree": 0}, "on_each_pair's_order": {"agree": 2, "disagree": 0, "too_close_to_tell": 1}, "mean_difference": -0.0433, "mean_absolute_difference_as_percent_of_the_mean_size": 7.5, "mean_absolute_difference_in_changes_between_members_as_percent_of_their_mean_size": 52.4}}}]}